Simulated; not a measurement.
{"reaction": "SiHF2N(CH3)2 + HF → SiF3N(CH3)2 + H2", "what": "Protolysis in the gas: the F of HF takes the place of H on Si, and that leaves with its H.", "about": "One reaction of two uncharged molecules in the gas. The first is a precursor for atomic layer or chemical vapour deposition, a fragment of one or the product of its earlier exchanges, and the other a co-reactant, etchant, by-product or radical that it may meet. Such reactions run where doses overlap, and are only analogues of those on a surface. The reaction was listed by rule, so the same pair may react faster in another way, and its molecules may never have been made. Each is taken as a monomer, though some, such as BH3 and many of Al's, dimerise. Formulas show which atoms are joined, and no multiple bonds.", "method": {"program": "PySCF 2.15.1, in Gaussian basis sets with density fitting. Elements beyond Kr have scalar-relativistic core potentials, and lighter ones no relativity.", "search": "The learned potential OrbMol-v2 searched each molecule's shapes, conformers and spins. It sought the path from random guesses with the bonds half made, and by drawing the free molecules together, and followed each saddle down on both sides. Isomers of one complex are taken to interconvert freely.", "structures": "The lowest few forms of each molecule and the lowest path's saddles were relaxed in ωB97X-D3(BJ), in def2-TZVP with def2-SVP on C and H. So were that path's intermediates, and the reactants' complex and the deepest one where the potential binds them by over 34 kJ/mol, in one whole spin. That functional also gave the harmonic vibrations (by finite differences), the dipoles, the Mayer bond orders and the Hirshfeld charges, whose free atoms are spherical, spin-restricted Hartree–Fock ones.", "energies": "Single points on those structures in def2-TZVPD, with no counterpoise correction. ωB97M-V is the main method, and each molecule has the spin that is lowest in it. Open shells are unrestricted, and so is a singlet saddle, pair's complex or molecule with a partly filled d shell, where ωB97X-D3(BJ) finds that lower. Those states were tested for stability only in that functional, from which the others start. The d⁰ molecules of Cr, Ru and Os were tested too, unless a doubt says otherwise, but are taken as open shells only where all four functionals prefer that by 8 kJ/mol or more, since exact exchange favours it. Other singlet molecules are restricted and untested. r²SCAN has no exact exchange, and usually puts barriers too low. Spin–orbit coupling is left out, but for the levels of free O, OH and halogen atoms, which are from separate first-order PBE0 runs in our DFT code.", "CCSD(T)": "On restricted Hartree–Fock orbitals with a frozen core, in def2-TZVPP, plus MP2's change on going to def2-QZVPP. It isn't extrapolated to a complete basis. Transition metals' outer s and p shells, and the d shells of Ga to Br and In to I, are correlated in these valence bases with no counterpoise correction, which overbinds their saddles and complexes (by up to 26 kJ/mol, or 39%, in a few tests in MP2).", "thermal_terms": "Ideal gases at 1 bar, of rigid rotors with unscaled harmonic vibrations, each in one conformer. The entropy of modes under about 100 cm⁻¹ is damped by Grimme's formula. All the methods share these terms.", "rates": "Transition-state theory from the free reactants over each saddle, with Eckart's tunnelling. That is in series with their meeting, as hard spheres 5 Å across, and with the products' parting, by detailed balance with such a meeting (or for a single product, with its falling apart at kT/h). They're forward rates, in the limit of high pressure, with any complex in a steady state. An error of 10 kJ/mol changes one eightfold at 300 °C. The shared entropies' error can be tenfold too, and isn't in the spread."}, "known_errors": ["Against measurements on small molecules, ωB97M-V missed three of our five marks. Its reaction enthalpies are off by 7 kJ/mol on average (8%) in 27 cases with no transition metal, which passed, and by 20 (24%) in 14 with one, which missed. Its 16 rates of abstraction are off threefold on average, which passed. Its 12 other rates are off twentyfold, and their changes between like cases by 106%, which missed. The worst are its only two of transition metals: Ti(NMe2)4 with NH3 is ten million times too slow, for no known reason, and Fe(CO)4 with H2, which changes spin, 20,000 times too fast. Its 20 activation energies are off by 7 kJ/mol (42%), which missed. In that order CCSD(T), which lacks that Ti case, is off by 6%, 16%, elevenfold, eightfold and 21%. Four more cases have no calculated rate. Nearly all the rates are of silanes and germanes, and none is of Mo, W, Ru, Rh or Ir, nor of an exchange between centres, a silylation, an addition to an oxo or a transfer of O.", "In 47 random cases with a rate, most of them small, a separate search from other random starts gave one over ten times higher in 1 (2%), by 300,000 times, and over ten times lower in 2.", "DFT refines only the potential's lowest saddle for a stage, unless that fails. "], "molecules": {"SiHF2N(CH3)2": {"spin": "singlet", "reacting_bonds": ["Si–H 1.47 Å, order 0.96"], "charges_e": ["Si +0.52"], "dipole_D": 2.66, "symmetry_number": 1}, "HF": {"spin": "singlet", "reacting_bonds": ["H–F 0.93 Å, order 0.97"], "dipole_D": 1.9, "symmetry_number": 1}, "SiF3N(CH3)2": {"spin": "singlet", "reacting_bonds": ["Si–F 1.58 Å, order 1.15"], "charges_e": ["Si +0.60"], "dipole_D": 2.97, "symmetry_number": 2}, "H2": {"spin": "singlet", "reacting_bonds": ["H–H 0.76 Å, order 1.00"], "dipole_D": 0.0, "symmetry_number": 2}}, "reaction_enthalpy_at_298_K_kJ_mol": {"ωB97M-V": -142.7, "PW6B95-D3(BJ)": -142.4, "PBE0-D3(BJ)": -134.3, "r²SCAN-D4": -151.7, "CCSD(T)": -143.5, "range": "17.4 kJ/mol, 12% of their mean size", "signs": "agree"}, "of_which_zero_point_kJ_mol": -12.5, "reaction_entropy_at_298_K_J_mol_K": -34.6, "ωB97M-V_reaction_free_energy_at_1_bar_kJ_mol": {"100 °C": -129.8, "200 °C": -126.6, "300 °C": -123.6, "400 °C": -120.7}, "paths": [{"whole_spin": "singlet", "tries": 176, "path": "The lowest found. A lower one may exist.", "stages": [{"saddle_between": "the reactants' complex and the products' complex, by descents on the potential, whose saddle is like this one", "imaginary_mode_cm-1": "969i", "enthalpy_over_the_free_reactants_at_298_K_kJ_mol": {"ωB97M-V": 100.5, "PW6B95-D3(BJ)": 99.8, "PBE0-D3(BJ)": 97.3, "r²SCAN-D4": 81.7, "CCSD(T)": 113.4, "range": "31.7 kJ/mol, 32% of their mean size", "signs": "agree"}, "of_which_zero_point_kJ_mol": 1.3, "entropy_at_298_K_J_mol_K": -153.7, "parting": ["Si–H 1.66 Å, order 0.52", "H–F 1.18 Å, order 0.38"], "forming": ["Si–F 1.94 Å, order 0.55", "H–H 0.99 Å, order 0.43"], "other_bonds_between_the_two": ["Si–H 1.78 Å, order 0.20"], "charge_on_the_first_reactants_atoms_e": 0.04, "structure_Å": "C 0.00 0.00 0.00; H -0.59 0.61 0.71; H -0.53 -0.94 -0.17; H 0.05 0.55 -0.96; N 1.34 -0.23 0.51; C 2.09 1.01 0.67; H 1.55 1.69 1.36; H 3.09 0.82 1.09; H 2.21 1.53 -0.29; Si 2.04 -1.74 0.74; H 2.02 -2.55 2.20; F 2.28 -2.75 -0.46; F 3.56 -1.39 1.14; F 0.32 -2.60 1.01; H 1.11 -2.76 1.88"}]}], "rates": {"°C": [100, 200, 300, 400], "log10_rate_constant_cm3_per_molecule_and_s": {"ωB97M-V": [-28.2, -25.2, -23.1, -21.7], "PW6B95-D3(BJ)": [-28.1, -25.1, -23.1, -21.6], "PBE0-D3(BJ)": [-27.8, -24.8, -22.9, -21.4], "r²SCAN-D4": [-25.6, -23.1, -21.4, -20.2], "CCSD(T)": [-30.0, -26.6, -24.3, -22.7], "range": [4.4, 3.5, 2.9, 2.5]}, "ωB97M-V_log10_chance_per_collision": [-18.9, -16.0, -14.0, -12.5], "ωB97M-V_limited_at_300_°C_by": "a saddle", "ωB97M-V_tunnelling_factor_at_the_highest_saddle": [1.9, 1.5, 1.3, 1.2]}, "run_times": ["search over shapes, conformers and spins, with the learned potential OrbMol-v2, 4 runs (2 to 13 atoms): 12 to 30 s each on 4 vCPUs (AMD EPYC, Intel Xeon).", "ωB97X-D3(BJ) relaxations and vibrations, and single points in four functionals, in PySCF, 2 runs (13 atoms): 208 to 467 s each on 8 vCPUs (AMD EPYC, Intel Xeon).", "ωB97X-D3(BJ) relaxations and vibrations, and single points in four functionals, in PySCF, 2 runs (2 atoms): 8 to 10 s each on 4 vCPUs (AMD EPYC).", "search for a reaction's path, with the learned potential OrbMol-v2, 2 runs (15 atoms): 334 to 410 s each on 16 vCPUs (AMD EPYC, Intel Xeon).", "ωB97X-D3(BJ) saddle search and vibrations, and single points in four functionals, in PySCF (15 atoms): 483 s on 8 vCPUs (AMD EPYC).", "CCSD(T) in a triple-zeta basis, and MP2 in that and a quadruple-zeta one, in PySCF, 3 runs (13 to 15 atoms): 878 to 2,157 s each on 16 vCPUs (AMD EPYC, Intel Xeon).", "CCSD(T) in a triple-zeta basis, and MP2 in that and a quadruple-zeta one, in PySCF, 2 runs (2 atoms): 4 s each on 4 vCPUs (AMD EPYC)."]}